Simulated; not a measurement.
{"material": "Ia-3 Mg₃P₂(100) on P6₃/mmc InGaO₃(11-20)", "family": "junctions of semiconductors and insulators", "design": {"substrate": "InGaO3", "film": "Mg3P2", "fit": 1}, "method": "One abrupt interface between two stoichiometric slabs in vacuum, at 0 K, with the film strained to the substrate. Indices are on the axes of each space group's standard setting. Each crystal was relaxed beforehand in r²SCAN+rVV10 in VASP. The learned potential PET-MAD ranked its faces and endings, and with D3 chose the arrangement, and but for magnetic metals and some other magnets set the film's thinning and inner displacements and each slab's far face, which DFT holds as they are. r²SCAN+rVV10 in our DFT code (PAW, 480 eV, dipole correction) relaxed up to 6 Å on each side of the interface, and the same atoms of each slab alone, for up to three pairs of endings. The values are those of the pair with the highest work of separation less the cost of its two cuts, which is the potential's less what the bare slabs gain in DFT. Band edges are those of the unstrained bulk crystals in HSE06, plus any spin–orbit shift from r²SCAN in VASP, lined up by the atoms' potentials in each slab's middle, and followed to the interface along any field there.", "check_against_measurements": {"summary": "The valence offsets were compared with published measurements on 103 pairs, whatever face was measured, and the conduction offsets on 40, many of them derived from measured gaps. They were 0.91 and 0.93 eV off (root mean square). Half of the valence offsets were within 0.38 eV, but 19 missed by over 1 eV, and the worst by 3.9 eV. Sorted afterwards, those with a face that is said to be made neutral by a partly filled plane, or with a warning of a field, did no better than predicting no change, and those with a gap of over 6 eV were about 1.2 eV off. The work and the dipole are unchecked. About a fifth of the library was added after this comparison: most of its magnets, ordered alloys and semimetals, every crystal of over 24 atoms, and those with Pr, Nd or a noble gas.", "properties": {"valence offset": {"bar": "missed, with a mean error in a change of 0.92 eV, against a bar of 0.35 and 1.76 for predicting no change", "least_change_taken_as_resolved": "0.95 eV"}, "conduction offset": {"bar": "missed, with a mean error in a change of 0.70 eV, against a bar of 0.35 and 1.42 for predicting no change", "least_change_taken_as_resolved": "0.95 eV"}}}, "warnings": ["Only those faces of Mg₃P₂ that have small cells were tried, so it may have one of lower energy.", "Nothing tests how far the two crystals would react in time, or whether this interface could be grown. Other faces, endings or oxygen contents can give very different values."], "caution": "Some of these results are doubtful; see the notes after them.", "substrate": {"formula": "InGaO3", "space_group": "P6_3/mmc", "lattice_lengths_A": [3.322, 3.322, 12.027], "face": "(11-20)", "cells_in_the_ending": 1, "outer_planes_before_relaxing": "In₂Ga₂O₆, In₂Ga₂O₆ at 1.7 Å", "on_the_relaxed_bare_face": "each element's outermost atom lies at a depth of 0.0 Å for O, 0.2 Å for In and 0.3 Å for Ga", "hse06_gap_eV": 3.3, "r2scan_rvv10_gap_without_spin_orbit_coupling_eV": 2.19, "spin_orbit_coupling_included": true, "bare_ionisation_energy_eV": 7.21, "bare_electron_affinity_eV": 3.91}, "film": {"formula": "Mg3P2", "space_group": "Ia-3", "lattice_lengths_A": [11.969, 11.969, 11.969], "face": "(100)", "cells_in_the_ending": 1, "outer_planes_before_relaxing": "Mg, P₄ at 1.6 Å, Mg₇ at 2.8 Å (the cut goes through a plane of Mg₈, and leaves it partly filled, with Mg)", "on_the_relaxed_bare_face": "each element's outermost atom lies at a depth of 0.0 Å for Mg and 0.9 Å for P", "note": "The lattice lengths are the unstrained crystal's, and the bare levels the strained film's.", "hse06_gap_eV": 2.23, "r2scan_rvv10_gap_without_spin_orbit_coupling_eV": 1.91, "spin_orbit_coupling_included": false, "bare_ionisation_energy_eV": 5.7, "bare_electron_affinity_eV": 3.47}, "fit": "1 cell of Mg₃P₂(100) on 2 of InGaO₃(11-20), with [010] along [1-100], in 138.4 Å² and 380 atoms; the film is strained by +0.5% and −3.9% in the plane and +1.5% along its normal", "values": {"valence_offset_eV": 2.95, "conduction_offset_eV": 1.88, "work_of_separation_J_per_m2": 1.82, "shortest_distance_across_A": 1.94, "interface_dipole_eV": 1.44, "alignment": "staggered (type II), with the lower conduction edge in InGaO₃ and the higher valence edge in Mg₃P₂"}, "standard_errors": {"valence_offset_eV": 0.07, "conduction_offset_eV": 0.07, "interface_dipole_eV": 0.07}, "definitions": {"valence_offset_eV": "The film's valence edge less the substrate's.", "conduction_offset_eV": "The film's conduction edge less the substrate's.", "work_of_separation_J_per_m2": "The energy to part the interface into two relaxed slabs, with the film still strained.", "shortest_distance_across_A": "The shortest distance between an atom of the substrate and one of the film.", "interface_dipole_eV": "How far joining raises the film's levels against the substrate's, from where a common vacuum level puts them.", "standard_errors": "Rough allowances for tied endings, a field in a slab, charge in r²SCAN's bands or a semimetal's gap on the k-mesh. They aren't statistical, and leave out the method's own error."}, "search": ["the learned potential PET-MAD, with D3's dispersion, relaxed 32 placings of 2 pairs of endings, and has a work of separation of 1.90 J/m² for this one", "InGaO₃ ends, before relaxing and in one cell of its face, in In₂Ga₂O₆, In₂Ga₂O₆ at 1.7 Å", "Mg₃P₂ ends, before relaxing and in one cell of its face, in Mg, P₄ at 1.6 Å, Mg₇ at 2.8 Å (the cut goes through a plane of Mg₈, and leaves it partly filled, with Mg)"], "other_endings": ["in the same DFT with Mg₃P₂ ending in Mg₂, P₄ at 1.6 Å, Mg₆ at 2.8 Å (the cut goes through a plane of Mg₈, and leaves it partly filled, with Mg₂), which ranks 0.21 J/m² behind: valence offset +3.02 eV, conduction offset +1.96 eV, dipole +0.18 eV and work of separation 1.66 J/m², with a bare ionisation energy of 4.37 eV for Mg₃P₂ and Mg–O nearest across (its joined cell's furthest atom, of Mg, moved 3.16 Å; less sure, for a field in a slab, charge in r²SCAN's own bands, a rearranged joined cell, a rearranged bare slab and the start of a reaction or of mixing)"], "bonding": "shortest distance across 1.94 Å (Mg–O, the film's atom first); contacts within 1.17 times their covalent radii and 0.7 Å of both atoms' shortest: Mg–O 9.4 per nm² at 1.94–2.13 Å, P–Ga 1.4 per nm² at 2.30–2.32 Å, P–In 2.9 per nm² at 2.39–2.70 Å, Mg–Ga 0.7 per nm² at 2.68 Å", "structure": {"cell_A": [[11.506, 0.0, 0.0], [0.0, 12.027, 0.0], [0.0, 0.0, 57.6]], "symbols": "In In Ga Ga O O O O O O In In Ga Ga O O O O O O In In Ga Ga O O O O O O In In Ga Ga O O O O O O In In Ga Ga O O O O O O In In Ga Ga O O O O O O In In Ga Ga O O O O O O In In Ga Ga O O O O O O In In Ga Ga O O O O O O In In Ga Ga O O O O O O In In Ga Ga O O O O O O In In Ga Ga O O O O O O In In Ga Ga O O O O O O In In Ga Ga O O O O O O In In Ga Ga O O O O O O In In Ga Ga O O O O O O In In Ga Ga O O O O O O In In Ga Ga O O O O O O In In Ga Ga O O O O O O In In Ga Ga O O O O O O In In Ga Ga O O O O O O In In Ga Ga O O O O O O Mg P P P P Mg Mg Mg Mg Mg Mg Mg Mg Mg Mg Mg P P P P P P P P Mg Mg Mg Mg Mg Mg Mg Mg Mg Mg Mg Mg P P P P P P P P Mg Mg Mg Mg Mg Mg Mg Mg Mg Mg Mg Mg P P P P P P P P Mg Mg Mg Mg Mg Mg Mg Mg Mg Mg Mg Mg P P P P P P P P Mg Mg Mg Mg Mg Mg Mg Mg Mg Mg Mg Mg P P P P P P P P Mg Mg Mg Mg Mg Mg Mg Mg Mg Mg Mg Mg P P P P P P P P Mg Mg Mg Mg Mg Mg Mg Mg Mg Mg Mg Mg P P P P P P P P Mg Mg Mg Mg Mg Mg Mg Mg Mg Mg Mg P P P P Mg", "substrate_atoms": 220, "positions_from_the_learned_potential_A": [[5.73, 11.67, 7.39], [5.78, 5.65, 7.39], [4.19, 2.96, 7.46], [1.57, 8.97, 7.46], [6.0, 3.33, 7.29], [5.51, 9.35, 7.29], [4.14, 1.07, 7.23], [1.91, 10.85, 7.19], [1.61, 7.08, 7.23], [3.85, 4.84, 7.18], [2.87, 0.06, 8.81], [2.88, 6.08, 8.81], [1.09, 2.98, 8.92], [4.67, 9.0, 8.92], [2.98, 2.9, 8.93], [2.77, 8.91, 8.93], [0.97, 1.01, 8.83], [4.65, 10.97, 9.09], [4.79, 7.02, 8.83], [1.11, 4.96, 9.09], [5.74, 0.05, 10.6], [5.77, 6.07, 10.6], [3.88, 3.02, 10.61], [1.87, 9.03, 10.61], [5.8, 2.94, 10.55], [5.7, 8.95, 10.55], [3.82, 1.06, 10.6], [1.88, 10.99, 10.55], [1.93, 7.07, 10.6], [3.88, 4.97, 10.55], [2.88, 0.0, 12.23], [2.88, 6.01, 12.23], [0.96, 3.01, 12.23], [4.79, 9.02, 12.23], [2.88, 3.01, 12.23], [2.88, 9.02, 12.23], [0.96, 1.05, 12.23], [4.79, 10.98, 12.23], [4.79, 7.07, 12.23], [0.96, 4.96, 12.23], [5.75, 0.0, 13.9], [5.75, 6.01, 13.9], [3.84, 3.01, 13.9], [1.92, 9.02, 13.9], [5.75, 3.01, 13.9], [5.75, 9.02, 13.9], [3.84, 1.05, 13.9], [1.92, 10.98, 13.9], [1.92, 7.07, 13.9], [3.84, 4.96, 13.9], [2.88, 0.0, 15.56], [2.88, 6.01, 15.56], [0.96, 3.01, 15.56], [4.79, 9.02, 15.56], [2.88, 3.01, 15.56], [2.88, 9.02, 15.56], [0.96, 1.05, 15.56], [4.79, 10.98, 15.56], [4.79, 7.07, 15.56], [0.96, 4.96, 15.56], [5.75, 0.0, 17.22], [5.75, 6.01, 17.22], [3.84, 3.01, 17.22], [1.92, 9.02, 17.22], [5.75, 3.01, 17.22], [5.75, 9.02, 17.22], [3.84, 1.05, 17.22], [1.92, 10.98, 17.22], [1.92, 7.07, 17.22], [3.84, 4.96, 17.22], [2.88, 0.0, 18.88], [2.88, 6.01, 18.88], [0.96, 3.01, 18.88], [4.79, 9.02, 18.88], [2.88, 3.01, 18.88], [2.88, 9.02, 18.88], [0.96, 1.05, 18.88], [4.79, 10.98, 18.88], [4.79, 7.07, 18.88], [0.96, 4.96, 18.88], [5.76, 0.04, 20.46], [5.72, 6.02, 20.49], [3.86, 3.01, 20.5], [1.96, 9.05, 20.57], [5.76, 2.96, 20.56], [5.75, 8.99, 20.52], [3.85, 1.07, 20.5], [1.94, 10.99, 20.64], [1.89, 7.1, 20.61], [3.81, 4.96, 20.53], [3.0, 0.13, 22.21], [2.84, 6.0, 22.17], [0.96, 3.11, 22.11], [4.85, 9.03, 22.19], [2.9, 2.88, 22.17], [2.89, 9.04, 22.33], [1.12, 0.97, 22.33], [4.72, 10.98, 22.01], [4.76, 7.11, 22.2], [0.88, 5.03, 22.25], [0.89, 1.42, 24.41], [11.43, 6.47, 23.81], [3.9, 3.09, 23.84], [2.1, 8.63, 23.96], [11.13, 2.76, 23.42], [0.26, 8.82, 23.58], [4.0, 0.48, 24.26], [2.85, 9.18, 25.5], [1.93, 6.77, 24.2], [3.79, 4.95, 23.66], [11.48, 11.67, 7.39], [0.03, 5.65, 7.39], [9.94, 2.96, 7.46], [7.32, 8.97, 7.46], [0.24, 3.33, 7.29], [11.26, 9.35, 7.29], [9.89, 1.07, 7.23], [7.66, 10.85, 7.19], [7.37, 7.08, 7.23], [9.6, 4.84, 7.18], [8.63, 0.06, 8.81], [8.63, 6.08, 8.81], [6.84, 2.98, 8.92], [10.42, 9.0, 8.92], [8.73, 2.9, 8.93], [8.53, 8.91, 8.93], [6.72, 1.01, 8.83], [10.4, 10.97, 9.09], [10.54, 7.02, 8.83], [6.86, 4.96, 9.09], [11.49, 0.05, 10.6], [0.01, 6.07, 10.6], [9.63, 3.02, 10.61], [7.62, 9.03, 10.61], [0.05, 2.94, 10.55], [11.46, 8.95, 10.55], [9.58, 1.06, 10.6], [7.63, 10.99, 10.55], [7.68, 7.07, 10.6], [9.63, 4.97, 10.55], [8.63, 0.0, 12.23], [8.63, 6.01, 12.23], [6.71, 3.01, 12.23], [10.55, 9.02, 12.23], [8.63, 3.01, 12.23], [8.63, 9.02, 12.23], [6.71, 1.05, 12.23], [10.55, 10.98, 12.23], [10.55, 7.07, 12.23], [6.71, 4.96, 12.23], [11.51, 0.0, 13.9], [11.51, 6.01, 13.9], [9.59, 3.01, 13.9], [7.67, 9.02, 13.9], [11.51, 3.01, 13.9], [11.51, 9.02, 13.9], [9.59, 1.05, 13.9], [7.67, 10.98, 13.9], [7.67, 7.07, 13.9], [9.59, 4.96, 13.9], [8.63, 0.0, 15.56], [8.63, 6.01, 15.56], [6.71, 3.01, 15.56], [10.55, 9.02, 15.56], [8.63, 3.01, 15.56], [8.63, 9.02, 15.56], [6.71, 1.05, 15.56], [10.55, 10.98, 15.56], [10.55, 7.07, 15.56], [6.71, 4.96, 15.56], [11.51, 0.0, 17.22], [11.51, 6.01, 17.22], [9.59, 3.01, 17.22], [7.67, 9.02, 17.22], [11.51, 3.01, 17.22], [11.51, 9.02, 17.22], [9.59, 1.05, 17.22], [7.67, 10.98, 17.22], [7.67, 7.07, 17.22], [9.59, 4.96, 17.22], [8.63, 0.0, 18.88], [8.63, 6.01, 18.88], [6.71, 3.01, 18.88], [10.55, 9.02, 18.88], [8.63, 3.01, 18.88], [8.63, 9.02, 18.88], [6.71, 1.05, 18.88], [10.55, 10.98, 18.88], [10.55, 7.07, 18.88], [6.71, 4.96, 18.88], [0.02, 12.01, 20.62], [11.5, 5.98, 20.49], [9.56, 2.96, 20.58], [7.64, 9.03, 20.48], [11.5, 2.96, 20.52], [0.04, 9.08, 20.5], [9.59, 1.01, 20.7], [7.66, 10.99, 20.53], [7.64, 7.07, 20.49], [9.58, 4.91, 20.59], [8.57, 11.87, 22.26], [8.52, 5.99, 22.08], [6.65, 2.94, 22.28], [10.54, 8.99, 22.04], [8.59, 3.11, 22.34], [8.62, 9.12, 22.12], [6.74, 0.97, 22.2], [10.49, 10.94, 22.41], [10.4, 7.06, 22.09], [6.65, 4.91, 22.12], [5.82, 11.69, 23.72], [5.73, 5.94, 23.73], [9.55, 3.49, 23.9], [7.75, 8.75, 23.78], [5.77, 2.96, 23.95], [6.02, 9.43, 23.63], [8.68, 3.11, 25.51], [7.79, 11.57, 24.34], [7.6, 6.91, 23.65], [10.03, 5.19, 24.56], [1.59, 6.99, 50.42], [8.37, 3.39, 49.59], [3.16, 8.4, 49.4], [11.49, 5.88, 49.1], [5.75, 11.9, 48.96], [9.95, 7.27, 47.75], [4.03, 10.35, 48.18], [7.61, 1.44, 48.39], [1.53, 4.57, 47.68], [4.39, 7.22, 47.66], [7.18, 4.41, 47.81], [11.49, 11.97, 46.84], [4.51, 1.19, 47.31], [1.43, 7.74, 47.58], [7.01, 10.68, 47.26], [10.08, 3.95, 47.99], [8.87, 0.12, 46.39], [2.62, 11.73, 46.41], [2.78, 6.0, 46.12], [8.69, 5.84, 46.22], [0.35, 2.75, 46.45], [5.54, 8.93, 46.23], [11.11, 9.09, 46.44], [5.88, 2.94, 46.2], [1.31, 10.12, 44.9], [4.3, 4.33, 44.96], [10.14, 1.76, 44.91], [7.18, 7.5, 45.01], [1.15, 4.54, 44.65], [10.26, 7.28, 44.69], [7.08, 1.21, 44.76], [4.37, 10.68, 44.74], [7.39, 4.35, 44.62], [1.82, 1.41, 44.7], [9.66, 10.45, 44.69], [4.09, 7.52, 44.55], [5.73, 5.93, 43.52], [11.49, 11.95, 43.52], [2.85, 9.22, 43.23], [8.61, 8.66, 43.23], [8.61, 2.65, 43.23], [2.85, 3.21, 43.23], [5.73, 11.95, 42.94], [11.49, 5.93, 42.94], [4.01, 1.48, 41.84], [9.77, 4.37, 41.83], [1.69, 7.5, 41.83], [7.44, 10.39, 41.83], [10.21, 1.18, 41.77], [1.25, 10.68, 41.77], [4.46, 4.66, 41.77], [7.01, 7.2, 41.77], [10.1, 7.57, 41.47], [7.12, 1.55, 41.47], [1.36, 4.3, 41.46], [4.34, 10.32, 41.47], [2.86, 5.94, 40.19], [8.61, 5.93, 40.19], [8.6, 11.95, 40.19], [2.85, 11.95, 40.19], [6.0, 8.94, 40.19], [11.21, 2.93, 40.19], [5.46, 2.92, 40.19], [0.25, 8.94, 40.19], [7.12, 4.3, 38.92], [10.1, 10.31, 38.92], [4.35, 7.57, 38.92], [1.36, 1.55, 38.91], [7.0, 10.69, 38.62], [4.46, 1.18, 38.61], [1.26, 7.2, 38.61], [10.2, 4.67, 38.62], [1.69, 10.39, 38.55], [7.44, 7.5, 38.55], [4.02, 4.37, 38.55], [9.77, 1.47, 38.55], [11.48, 11.95, 37.44], [5.73, 5.93, 37.45], [8.61, 3.2, 37.16], [2.86, 2.65, 37.15], [2.86, 8.66, 37.16], [8.6, 9.22, 37.15], [11.48, 5.93, 36.87], [5.73, 11.95, 36.86], [9.76, 7.49, 35.76], [4.02, 10.38, 35.76], [7.45, 1.48, 35.76], [1.69, 4.38, 35.76], [7.0, 4.67, 35.7], [10.21, 10.68, 35.69], [4.46, 7.2, 35.69], [1.26, 1.18, 35.69], [4.35, 1.55, 35.39], [1.36, 7.57, 35.4], [7.12, 10.31, 35.39], [10.09, 4.3, 35.39], [8.61, 11.95, 34.12], [2.86, 11.95, 34.12], [2.85, 5.93, 34.12], [8.6, 5.93, 34.12], [0.25, 2.93, 34.12], [5.46, 8.94, 34.11], [11.21, 8.94, 34.12], [6.0, 2.93, 34.12], [1.36, 10.31, 32.85], [4.34, 4.3, 32.84], [10.1, 1.55, 32.84], [7.12, 7.57, 32.84], [1.25, 4.67, 32.54], [10.21, 7.2, 32.54], [7.01, 1.18, 32.54], [4.45, 10.68, 32.54], [7.45, 4.38, 32.48], [1.69, 1.48, 32.48], [9.77, 10.38, 32.48], [4.01, 7.49, 32.48], [5.73, 5.93, 31.36], [11.49, 11.95, 31.37], [2.85, 9.22, 31.08], [8.61, 8.66, 31.08], [8.61, 2.65, 31.08], [2.85, 3.21, 31.08], [5.73, 11.95, 30.79], [11.49, 5.93, 30.79], [4.05, 1.48, 29.65], [9.74, 4.41, 29.77], [1.73, 7.46, 29.71], [7.42, 10.43, 29.69], [10.21, 1.27, 29.66], [1.22, 10.58, 29.67], [4.64, 4.66, 29.24], [6.87, 7.32, 29.59], [10.05, 7.43, 29.25], [7.08, 1.58, 29.35], [1.43, 4.44, 29.24], [4.4, 10.3, 29.38], [2.92, 6.11, 28.0], [8.35, 5.74, 28.23], [8.59, 12.01, 28.14], [2.9, 11.84, 28.13], [6.05, 9.21, 27.88], [11.09, 3.1, 28.05], [5.47, 2.61, 27.83], [0.35, 8.78, 28.14], [6.74, 3.67, 25.95], [10.14, 10.24, 27.46], [4.07, 8.13, 26.68], [1.29, 1.5, 27.43], [7.6, 10.7, 26.15], [4.06, 1.14, 26.21], [9.76, 4.73, 26.49], [1.73, 10.23, 26.64], [7.4, 7.36, 26.62], [2.95, 5.5, 25.46], [9.52, 1.65, 26.56], [11.37, 11.94, 25.94], [5.43, 5.97, 26.09], [2.4, 2.98, 25.6], [9.19, 8.75, 25.55], [10.68, 10.34, 24.31]], "relaxed_positions_A": [[5.73, 11.67, 7.39], [5.78, 5.65, 7.39], [4.19, 2.96, 7.46], [1.57, 8.97, 7.46], [6.0, 3.33, 7.29], [5.51, 9.35, 7.29], [4.14, 1.07, 7.23], [1.91, 10.85, 7.19], [1.61, 7.08, 7.23], [3.85, 4.84, 7.18], [2.87, 0.06, 8.81], [2.88, 6.08, 8.81], [1.09, 2.98, 8.92], [4.67, 9.0, 8.92], [2.98, 2.9, 8.93], [2.77, 8.91, 8.93], [0.97, 1.01, 8.83], [4.65, 10.97, 9.09], [4.79, 7.02, 8.83], [1.11, 4.96, 9.09], [5.74, 0.05, 10.6], [5.77, 6.07, 10.6], [3.88, 3.02, 10.61], [1.87, 9.03, 10.61], [5.8, 2.94, 10.55], [5.7, 8.95, 10.55], [3.82, 1.06, 10.6], [1.88, 10.99, 10.55], [1.93, 7.07, 10.6], [3.88, 4.97, 10.55], [2.88, 0.0, 12.23], [2.88, 6.01, 12.23], [0.96, 3.01, 12.23], [4.79, 9.02, 12.23], [2.88, 3.01, 12.23], [2.88, 9.02, 12.23], [0.96, 1.05, 12.23], [4.79, 10.98, 12.23], [4.79, 7.07, 12.23], [0.96, 4.96, 12.23], [5.75, 0.0, 13.9], [5.75, 6.01, 13.9], [3.84, 3.01, 13.9], [1.92, 9.02, 13.9], [5.75, 3.01, 13.9], [5.75, 9.02, 13.9], [3.84, 1.05, 13.9], [1.92, 10.98, 13.9], [1.92, 7.07, 13.9], [3.84, 4.96, 13.9], [2.88, 0.0, 15.56], [2.88, 6.01, 15.56], [0.96, 3.01, 15.56], [4.79, 9.02, 15.56], [2.88, 3.01, 15.56], [2.88, 9.02, 15.56], [0.96, 1.05, 15.56], [4.79, 10.98, 15.56], [4.79, 7.07, 15.56], [0.96, 4.96, 15.56], [5.75, 0.0, 17.22], [5.75, 6.01, 17.22], [3.84, 3.01, 17.22], [1.92, 9.02, 17.22], [5.75, 3.01, 17.22], [5.75, 9.02, 17.22], [3.84, 1.05, 17.22], [1.92, 10.98, 17.22], [1.92, 7.07, 17.22], [3.84, 4.96, 17.22], [2.88, 0.0, 18.88], [2.88, 6.01, 18.88], [0.96, 3.01, 18.88], [4.79, 9.02, 18.88], [2.88, 3.01, 18.88], [2.88, 9.02, 18.88], [0.96, 1.05, 18.88], [4.79, 10.98, 18.88], [4.79, 7.07, 18.88], [0.96, 4.96, 18.88], [5.76, 0.04, 20.47], [5.72, 6.02, 20.52], [3.87, 3.02, 20.51], [1.96, 9.07, 20.58], [5.78, 2.95, 20.55], [5.75, 8.99, 20.51], [3.87, 1.07, 20.46], [1.94, 11.01, 20.63], [1.91, 7.12, 20.57], [3.82, 4.96, 20.53], [3.02, 0.18, 22.21], [2.78, 6.01, 22.19], [0.96, 3.06, 22.07], [4.83, 9.03, 22.18], [2.97, 2.8, 22.19], [2.89, 9.01, 22.32], [1.11, 1.0, 22.3], [4.71, 10.98, 22.01], [4.74, 7.11, 22.18], [1.01, 4.9, 22.03], [0.9, 1.46, 24.41], [11.02, 6.99, 24.32], [3.86, 3.15, 23.86], [2.08, 8.6, 23.95], [11.12, 2.75, 23.38], [0.3, 9.07, 23.56], [4.0, 0.47, 24.27], [2.94, 9.13, 25.46], [1.67, 6.78, 24.2], [3.74, 5.01, 23.69], [11.48, 11.67, 7.39], [0.03, 5.65, 7.39], [9.94, 2.96, 7.46], [7.32, 8.97, 7.46], [0.24, 3.33, 7.29], [11.26, 9.35, 7.29], [9.89, 1.07, 7.23], [7.66, 10.85, 7.19], [7.37, 7.08, 7.23], [9.6, 4.84, 7.18], [8.63, 0.06, 8.81], [8.63, 6.08, 8.81], [6.84, 2.98, 8.92], [10.42, 9.0, 8.92], [8.73, 2.9, 8.93], [8.53, 8.91, 8.93], [6.72, 1.01, 8.83], [10.4, 10.97, 9.09], [10.54, 7.02, 8.83], [6.86, 4.96, 9.09], [11.49, 0.05, 10.6], [0.01, 6.07, 10.6], [9.63, 3.02, 10.61], [7.62, 9.03, 10.61], [0.05, 2.94, 10.55], [11.46, 8.95, 10.55], [9.58, 1.06, 10.6], [7.63, 10.99, 10.55], [7.68, 7.07, 10.6], [9.63, 4.97, 10.55], [8.63, 0.0, 12.23], [8.63, 6.01, 12.23], [6.71, 3.01, 12.23], [10.55, 9.02, 12.23], [8.63, 3.01, 12.23], [8.63, 9.02, 12.23], [6.71, 1.05, 12.23], [10.55, 10.98, 12.23], [10.55, 7.07, 12.23], [6.71, 4.96, 12.23], [11.51, 0.0, 13.9], [11.51, 6.01, 13.9], [9.59, 3.01, 13.9], [7.67, 9.02, 13.9], [11.51, 3.01, 13.9], [11.51, 9.02, 13.9], [9.59, 1.05, 13.9], [7.67, 10.98, 13.9], [7.67, 7.07, 13.9], [9.59, 4.96, 13.9], [8.63, 0.0, 15.56], [8.63, 6.01, 15.56], [6.71, 3.01, 15.56], [10.55, 9.02, 15.56], [8.63, 3.01, 15.56], [8.63, 9.02, 15.56], [6.71, 1.05, 15.56], [10.55, 10.98, 15.56], [10.55, 7.07, 15.56], [6.71, 4.96, 15.56], [11.51, 0.0, 17.22], [11.51, 6.01, 17.22], [9.59, 3.01, 17.22], [7.67, 9.02, 17.22], [11.51, 3.01, 17.22], [11.51, 9.02, 17.22], [9.59, 1.05, 17.22], [7.67, 10.98, 17.22], [7.67, 7.07, 17.22], [9.59, 4.96, 17.22], [8.63, 0.0, 18.88], [8.63, 6.01, 18.88], [6.71, 3.01, 18.88], [10.55, 9.02, 18.88], [8.63, 3.01, 18.88], [8.63, 9.02, 18.88], [6.71, 1.05, 18.88], [10.55, 10.98, 18.88], [10.55, 7.07, 18.88], [6.71, 4.96, 18.88], [0.01, 12.05, 20.63], [11.51, 6.01, 20.56], [9.56, 2.97, 20.59], [7.64, 9.02, 20.48], [11.47, 2.89, 20.48], [0.03, 9.07, 20.48], [9.54, 1.03, 20.65], [7.64, 10.98, 20.51], [7.66, 7.07, 20.5], [9.59, 4.93, 20.58], [8.55, 11.91, 22.23], [8.58, 5.99, 22.11], [6.66, 2.96, 22.27], [10.56, 9.02, 22.04], [8.59, 3.1, 22.32], [8.65, 9.15, 22.09], [6.72, 0.97, 22.22], [10.46, 11.01, 22.34], [10.48, 7.09, 22.22], [6.65, 4.92, 22.15], [5.8, 11.64, 23.74], [5.72, 6.02, 23.77], [9.56, 3.51, 23.89], [7.77, 8.79, 23.75], [5.73, 2.95, 23.92], [6.02, 9.41, 23.61], [8.64, 3.04, 25.46], [7.8, 11.46, 24.35], [7.62, 6.97, 23.61], [9.97, 5.2, 24.57], [1.63, 6.99, 50.44], [8.41, 3.39, 49.62], [3.2, 8.39, 49.42], [11.53, 5.88, 49.12], [5.79, 11.9, 48.98], [9.98, 7.27, 47.78], [4.07, 10.35, 48.2], [7.64, 1.44, 48.41], [1.57, 4.57, 47.71], [4.43, 7.22, 47.68], [7.22, 4.41, 47.83], [11.53, 11.96, 46.86], [4.55, 1.19, 47.33], [1.47, 7.73, 47.6], [7.05, 10.67, 47.28], [10.12, 3.94, 48.01], [8.91, 0.12, 46.41], [2.66, 11.73, 46.43], [2.82, 6.0, 46.15], [8.73, 5.84, 46.25], [0.39, 2.75, 46.47], [5.58, 8.92, 46.25], [11.15, 9.09, 46.46], [5.92, 2.94, 46.23], [1.35, 10.12, 44.92], [4.34, 4.33, 44.98], [10.18, 1.76, 44.93], [7.22, 7.5, 45.03], [1.19, 4.53, 44.68], [10.3, 7.27, 44.71], [7.12, 1.2, 44.78], [4.41, 10.68, 44.76], [7.43, 4.34, 44.64], [1.85, 1.41, 44.73], [9.7, 10.44, 44.71], [4.13, 7.52, 44.57], [5.77, 5.93, 43.54], [11.52, 11.94, 43.54], [2.89, 9.21, 43.26], [8.65, 8.66, 43.25], [8.65, 2.65, 43.26], [2.89, 3.2, 43.25], [5.77, 11.94, 42.97], [11.52, 5.93, 42.96], [4.05, 1.47, 41.86], [9.81, 4.37, 41.85], [1.73, 7.49, 41.86], [7.48, 10.39, 41.86], [10.25, 1.18, 41.79], [1.28, 10.68, 41.79], [4.49, 4.66, 41.79], [7.05, 7.19, 41.79], [10.14, 7.56, 41.49], [7.16, 1.55, 41.49], [1.4, 4.3, 41.49], [4.38, 10.31, 41.49], [2.9, 5.93, 40.22], [8.65, 5.93, 40.22], [8.64, 11.94, 40.22], [2.89, 11.94, 40.22], [6.04, 8.94, 40.22], [11.25, 2.92, 40.21], [5.5, 2.92, 40.22], [0.29, 8.94, 40.21], [7.16, 4.3, 38.94], [10.13, 10.31, 38.94], [4.39, 7.56, 38.94], [1.4, 1.55, 38.94], [7.04, 10.68, 38.64], [4.5, 1.18, 38.64], [1.29, 7.19, 38.64], [10.24, 4.67, 38.64], [1.73, 10.39, 38.58], [7.48, 7.49, 38.58], [4.06, 4.37, 38.58], [9.81, 1.47, 38.57], [11.52, 11.94, 37.46], [5.77, 5.93, 37.47], [8.64, 3.2, 37.18], [2.9, 2.65, 37.18], [2.9, 8.66, 37.18], [8.64, 9.22, 37.18], [11.52, 5.93, 36.89], [5.77, 11.94, 36.89], [9.8, 7.49, 35.78], [4.06, 10.38, 35.78], [7.48, 1.48, 35.78], [1.73, 4.37, 35.78], [7.04, 4.67, 35.72], [10.25, 10.67, 35.72], [4.5, 7.19, 35.72], [1.29, 1.18, 35.72], [4.39, 1.55, 35.41], [1.4, 7.56, 35.42], [7.15, 10.31, 35.41], [10.13, 4.3, 35.42], [8.65, 11.95, 34.14], [2.9, 11.94, 34.14], [2.89, 5.93, 34.14], [8.64, 5.93, 34.14], [0.28, 2.93, 34.14], [5.5, 8.94, 34.14], [11.25, 8.93, 34.14], [6.04, 2.92, 34.14], [1.4, 10.31, 32.87], [4.38, 4.29, 32.86], [10.14, 1.55, 32.87], [7.15, 7.56, 32.86], [1.29, 4.67, 32.56], [10.25, 7.19, 32.56], [7.05, 1.18, 32.56], [4.49, 10.68, 32.56], [7.48, 4.37, 32.5], [1.73, 1.48, 32.5], [9.81, 10.38, 32.5], [4.05, 7.48, 32.5], [5.77, 5.93, 31.39], [11.52, 11.94, 31.39], [2.89, 9.21, 31.11], [8.65, 8.66, 31.1], [8.65, 2.65, 31.11], [2.89, 3.2, 31.1], [5.77, 11.94, 30.82], [11.52, 5.93, 30.81], [4.1, 1.48, 29.65], [9.76, 4.44, 29.79], [1.79, 7.44, 29.73], [7.46, 10.41, 29.73], [10.27, 1.28, 29.69], [1.25, 10.57, 29.68], [4.67, 4.66, 29.25], [6.95, 7.29, 29.63], [10.15, 7.49, 29.31], [7.12, 1.56, 29.36], [1.43, 4.43, 29.27], [4.43, 10.3, 29.38], [2.93, 6.05, 28.01], [8.51, 5.9, 28.25], [8.66, 11.96, 28.16], [2.91, 11.85, 28.14], [6.09, 9.21, 27.82], [11.07, 3.12, 28.04], [5.54, 2.58, 27.8], [0.43, 8.76, 28.08], [6.59, 3.48, 25.71], [10.22, 10.24, 27.44], [4.13, 8.01, 26.68], [1.3, 1.52, 27.48], [7.56, 10.73, 26.23], [4.06, 1.13, 26.23], [9.61, 4.64, 26.47], [1.82, 10.23, 26.6], [7.39, 7.31, 26.59], [2.81, 5.54, 25.45], [9.51, 1.63, 26.57], [11.41, 11.97, 25.96], [5.46, 5.82, 26.13], [2.4, 3.0, 25.63], [9.3, 8.7, 25.49], [10.66, 10.52, 24.25]], "largest_force_eV_per_A": 0.067}, "notes_on_the_results": {"warnings": ["The slab of InGaO₃ carries a field, by which its levels are put 0.31 eV lower at the interface than in its middle. The values are less sure for that.", "The slab of Mg₃P₂ carries a field, by which its levels are put 0.32 eV higher at the interface than in its middle. The values are less sure for that.", "Mg₃P₂'s bare levels, and so the dipole, are those of its partly filled plane, and may be far from a real surface's. So may the line-up, where the crystals hardly bond.", "The joined cell has rearranged, moving an atom of O in InGaO₃ by 2.7 Å and an atom of Mg in Mg₃P₂ by 2.0 Å, and another search could end elsewhere.", "The crystals have begun to react or mix, and the values include that. These atoms have lost at least half of their shortest bonds to their own crystal, and are bonded to the other: 1 In of InGaO₃ (from O to P) and 2 O of InGaO₃ (from In to Mg).", "Alone, the slab of Mg₃P₂ has rearranged, moving an atom of Mg by 2.0 Å. Its bare levels are that slab's, and the work is measured against it."]}, "run_times": ["structure search with the learned potential PET-MAD and D3 (380 atoms): 1,794 s on 16 vCPUs (AMD EPYC).", "r²SCAN+rVV10 potentials and edges of a bulk crystal in our DFT code, 2 runs (10 to 40 atoms): 6 to 16 s each on 16 vCPUs (AMD EPYC, Intel Xeon).", "HSE06 band edges of a bulk crystal in our DFT code, 2 runs (10 to 40 atoms): 8 to 53 s each on 16 vCPUs (AMD EPYC, Intel Xeon).", "r²SCAN+rVV10 relaxation of a slab in our DFT code, 5 runs (160 to 380 atoms): 288 to 2,258 s each on 16 vCPUs (AMD EPYC).", "r²SCAN+rVV10 single point of a slab in our DFT code, 5 runs (160 to 380 atoms): 79 to 867 s each on 16 vCPUs (AMD EPYC, Intel Xeon)."]}